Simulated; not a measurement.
{"formula": "Ca2YVO6", "space_group": "P2_1/c", "property": "band gap", "method": {"name": "HSE06, without phonons or spin–orbit coupling, but for the values that name the coupling", "program": "dft", "known_error": "In our tests on 25 oxides of early transition metals to which it gave 2 to 4 eV, HSE06 missed the measured gap, mostly an edge of absorption, by 0.4 eV on average, and was usually too wide."}, "notes": ["Coordinates of k are in the reciprocal axes of the conventional cell."], "structure": {"cell": {"a": 5.474, "b": 5.692, "c": 9.544, "beta": 124.45}, "sites": [["Ca", "4e", 0.264, 0.0557, 0.7481], ["Y", "2a", 0, 0, 0], ["V", "2d", 0.5, 0, 0.5], ["O", "4e", 0.1702, 0.0392, 0.2732], ["O", "4e", 0.2727, 0.6815, 0.05], ["O", "4e", 0.3837, 0.2238, 0.0601]], "relaxed_in": "r²SCAN", "starting_structure": "a guess, made by putting other elements into a known structure and scaling its cell"}, "values": {"band_gap_eV": 3.21, "gap_type": "indirect, but nearly direct", "valence_top_at": "zone-boundary point k = (0.5, 0, 0)", "conduction_bottom_at": "Γ", "least_direct_gap_eV": 3.23, "least_direct_gap_at": "Γ", "band_gap_with_spin_orbit_eV": 3.21}, "ground_state": {"method": "r²SCAN", "program": "dft", "energy_above_hull_meV_per_atom": 111, "band_gap_eV": 2.09, "magnetic_order": "none"}, "notes_on_the_results": {"notes": ["Spin–orbit coupling doesn't change the gap in r²SCAN on this structure, and so is taken not to change HSE06's."]}, "run_times": {"this_property": ["HSE06 single point with band energies (20 atoms, 40 k-points, bands at 6 k-points): 35 s on 16 vCPUs (AMD EPYC).", "r²SCAN+SOC single point with band energies (20 atoms, 36 k-points, with a search for the band edges over many further k-points): 17 s on 16 vCPUs (AMD EPYC).", "Together these used 14 vCPU-minutes.", "Of these, the runs added for a study of the band edges with spin–orbit coupling (methods run: r²SCAN+SOC) used 4.5 vCPU-minutes.", "A calculation may also rest on runs that weren't added for it."]}}